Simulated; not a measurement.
{"material": "amorphous Si₆₄Al₃₆ oxynitride with 13% N", "family": "silicate, aluminate and oxynitride glasses", "design": {"Al": 36, "Mg": 0, "Sr": 0, "La": 0, "Y": 0, "Sc": 0, "Ta": 0, "Ti": 0, "nitrogen": 13}, "nominal_atomic_percent": {"Si": 23.63, "Al": 13.29, "O": 54.88, "N": 8.2}, "method": "One small cell of this glass, which a learned potential quenched from the melt. r²SCAN in the DFT code relaxed the atoms without spin, in a cell whose volume the potential had set, and HSE06 was run on the result. A gap lies between a cell's highest filled and lowest empty levels at Γ, so tail and defect states count. The formation energy is from the elements' crystals and O₂ and N₂ molecules, with no correction. The quench is many orders of magnitude faster than any real melt's, and the glass has no hydrogen or pores, so a deposited film may be denser or lighter. This composition may crystallise, unmix or lose nitrogen when it is really melted.", "check_against_measurements": "None of these values has been checked against measurements.", "atoms_in_the_cell": {"Al": 10, "N": 6, "O": 44, "Si": 19}, "shows_crystalline_order": false, "formation_energy_ev_per_atom": -2.674, "r2scan_gap_ev": 3.695, "hse06_gap_ev": 4.657, "relaxation": {"converged": true, "steps": 5, "energy_change_ev": -0.092, "largest_force_left_ev_per_angstrom": 0.05}, "structure_from_the_learned_potential": {"cubic_cell_side_angstrom": 10.168, "positions_angstrom": {"Al": [[5.937, 9.842, 6.362], [1.34, 8.949, 4.583], [9.28, 1.936, 7.207], [9.259, 6.066, 7.099], [2.99, 8.028, 9.768], [6.363, 6.059, 10.08], [1.714, 5.598, 7.842], [2.819, 0.475, 10.015], [6.526, 7.233, 6.453], [4.492, 1.304, 2.547]], "N": [[8.598, 3.456, 2.542], [5.6, 2.753, 2.528], [4.064, 9.498, 9.389], [2.092, 9.435, 3.005], [9.668, 8.761, 4.55], [3.481, 2.06, 6.672]], "O": [[7.837, 1.477, 3.646], [9.2, 9.463, 9.642], [6.112, 1.188, 7.129], [3.871, 7.624, 3.806], [8.586, 1.043, 1.183], [0.158, 7.177, 10.019], [4.78, 2.724, 8.915], [8.037, 5.811, 9.602], [8.71, 1.793, 8.847], [4.614, 10.132, 5.303], [5.35, 6.428, 5.508], [6.729, 0.092, 9.62], [4.714, 9.759, 2.401], [2.49, 6.909, 8.559], [0.03, 5.284, 8.463], [9.011, 7.783, 7.019], [3.85, 4.097, 0.791], [4.407, 5.089, 3.25], [2.868, 5.575, 5.147], [3.31, 7.63, 1.276], [7.581, 5.707, 6.572], [10.136, 4.957, 1.064], [6.219, 5.173, 1.392], [9.004, 0.33, 6.531], [2.707, 4.133, 8.315], [0.477, 1.531, 2.816], [2.006, 10.041, 5.749], [0.671, 4.597, 3.689], [2.927, 1.337, 1.473], [1.128, 7.111, 3.905], [8.429, 3.316, 6.534], [7.158, 8.755, 5.59], [6.917, 4.063, 4.517], [0.66, 5.737, 6.212], [5.724, 3.741, 6.742], [5.901, 8.515, 7.632], [3.071, 1.563, 3.916], [6.111, 7.756, 10.109], [0.762, 2.604, 7.03], [5.122, 5.379, 9.003], [9.802, 8.526, 1.915], [2.112, 1.694, 9.083], [1.587, 9.292, 0.054], [8.963, 6.26, 3.08]], "Si": [[3.556, 8.601, 2.543], [5.675, 9.046, 9.274], [5.072, 2.377, 7.336], [2.177, 2.506, 7.731], [9.596, 4.797, 2.6], [9.587, 5.761, 9.938], [1.968, 0.903, 2.769], [7.116, 2.969, 3.336], [8.261, 0.617, 9.812], [7.143, 4.131, 6.107], [3.278, 0.838, 5.481], [4.228, 6.177, 4.409], [0.092, 8.681, 0.359], [9.753, 7.677, 3.285], [1.335, 5.668, 4.702], [5.013, 4.308, 1.975], [4.152, 4.165, 9.353], [8.798, 9.026, 5.96], [9.039, 1.785, 2.521]]}}, "structure_relaxed_by_dft": {"cubic_cell_side_angstrom": 10.168, "positions_angstrom": {"Al": [[5.93, 9.85, 6.346], [1.332, 8.983, 4.545], [9.281, 1.937, 7.232], [9.257, 6.065, 7.106], [3.003, 8.015, 9.775], [6.362, 6.058, 10.109], [1.719, 5.583, 7.868], [2.828, 0.464, 9.998], [6.55, 7.252, 6.444], [4.519, 1.289, 2.543]], "N": [[8.601, 3.461, 2.546], [5.608, 2.756, 2.542], [4.073, 9.484, 9.383], [2.094, 9.442, 2.974], [9.647, 8.818, 4.506], [3.481, 2.027, 6.695]], "O": [[7.838, 1.488, 3.653], [9.202, 9.475, 9.636], [6.127, 1.189, 7.125], [3.848, 7.656, 3.832], [8.577, 1.042, 1.199], [0.149, 7.184, 9.931], [4.769, 2.705, 8.925], [8.031, 5.799, 9.6], [8.717, 1.793, 8.868], [4.617, 10.161, 5.281], [5.353, 6.446, 5.51], [6.729, 0.104, 9.628], [4.725, 9.75, 2.394], [2.524, 6.885, 8.558], [0.022, 5.253, 8.462], [8.974, 7.775, 6.96], [3.86, 4.077, 0.804], [4.396, 5.102, 3.259], [2.869, 5.601, 5.168], [3.35, 7.611, 1.277], [7.572, 5.702, 6.587], [10.14, 4.999, 1.069], [6.22, 5.172, 1.421], [8.999, 0.334, 6.533], [2.703, 4.111, 8.332], [0.468, 1.515, 2.828], [1.991, 10.049, 5.732], [0.668, 4.616, 3.691], [2.943, 1.33, 1.47], [1.113, 7.126, 3.926], [8.421, 3.31, 6.558], [7.147, 8.777, 5.549], [6.93, 4.049, 4.534], [0.669, 5.742, 6.224], [5.712, 3.73, 6.762], [5.918, 8.526, 7.623], [3.074, 1.562, 3.903], [6.115, 7.751, 10.108], [0.77, 2.596, 7.018], [5.115, 5.371, 9.042], [9.829, 8.467, 1.876], [2.064, 1.669, 9.085], [1.601, 9.27, 0.053], [8.946, 6.267, 3.091]], "Si": [[3.566, 8.601, 2.531], [5.689, 9.048, 9.285], [5.071, 2.356, 7.353], [2.174, 2.486, 7.741], [9.589, 4.81, 2.596], [9.578, 5.765, 9.928], [1.971, 0.914, 2.755], [7.122, 2.973, 3.344], [8.257, 0.616, 9.824], [7.137, 4.122, 6.131], [3.27, 0.834, 5.471], [4.223, 6.205, 4.414], [0.104, 8.674, 0.321], [9.738, 7.683, 3.272], [1.337, 5.685, 4.706], [5.009, 4.308, 1.99], [4.156, 4.148, 9.369], [8.777, 9.053, 5.924], [9.04, 1.785, 2.527]]}}, "run_times": ["a learned potential's quench at 7 K/ps in LAMMPS, 4 melts to a run, 4 runs (398 to 401 atoms): 4,184 to 5,324 s each on 4 vCPUs (AMD EPYC).", "a learned potential's quench of 6 small cells in LAMMPS (81 atoms): 309 s on 4 vCPUs (AMD EPYC).", "r²SCAN relaxation, 6 runs (79 to 81 atoms): 14 to 48 s each on 16 vCPUs (AMD EPYC, Intel Xeon).", "r²SCAN single point, 6 runs (79 to 81 atoms): 6 to 17 s each on 16 vCPUs (AMD EPYC, Intel Xeon).", "HSE06 single point, 6 runs (79 to 81 atoms): 16 to 50 s each on 16 vCPUs (AMD EPYC, Intel Xeon)."]}